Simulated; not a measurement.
{"series": "The ideal strength of B2 crystals in biaxial tension in (1 1 0)", "what_changes": "the crystal", "about": "These values are gathered from the members' own records, and the series may have further members that aren't given here. A pair of members is compared in the methods that have both. The methods disagree on it if two put it in opposite orders, each by more than any stated margin, and it's otherwise too close to tell if one is within that margin. Signs are counted likewise. A percentage is null where the mean size is within the margin. Agreement between methods doesn't show that they're right.", "quantities": [{"quantity": "the peak stress, in GPa", "methods_and_checks": ["The ideal strength is the first peak of the true stress against the engineering strain, along a path that keeps the cell's periodicity and the symmetry that the load leaves. It is an upper bound for a crystal with no defects, and real ones usually fail far below it. Each functional followed its own path in VASP 6.6.1 (a patched build). Values of this sort haven't been checked against measurements."], "members": [{"member": "B2 CoAl", "note": "At the highest stress, r²SCAN has a state with moments of up to 0.51 μB that is 25.3 meV an atom lower. On the same structure its stress is about 25.2 GPa, against 27.0 without spin. That order isn't included.", "r2SCAN": 27.0, "PBEsol": 24.2, "RPBE": 21.3}, {"member": "B2 NiAl", "r2SCAN": 20.6, "PBEsol": 19.3, "RPBE": 16.7}, {"member": "B2 RuAl", "note": "In r²SCAN the path becomes unstable at about 7.0% strain and 20.4 GPa, which is 84% of its highest stress, by a soft phonon at q = (0, 0.5, 0.5). Beyond that the crystal would leave this path. It may fail there, or turn into a less symmetric form that carries more, which wasn't followed. At the highest stress, r²SCAN has a state with moments of up to 0.34 μB that is 3.6 meV an atom lower. On the same structure its stress is about 23.7 GPa, against 24.2 without spin.", "r2SCAN": 24.2, "PBEsol": 23.8, "RPBE": 20.9}, {"member": "B2 RuSi", "note": "In r²SCAN the path becomes unstable at about 5.0% strain and 16.9 GPa, which is 66% of its highest stress, by a soft phonon at Γ. Beyond that the crystal would leave this path. It may fail there, or turn into a less symmetric form that carries more, which wasn't followed. At the highest stress, r²SCAN has a state with moments of up to 0.18 μB that is 3.5 meV an atom lower. On the same structure its stress is about 24.3 GPa, against 25.5 without spin.", "r2SCAN": 25.5, "PBEsol": 25.4, "RPBE": 22.0}], "agreement": {"margin": 0.2, "all methods": {"on_each_member's_sign": {"agree": 4, "disagree": 0}, "on_each_pair's_order": {"agree": 5, "disagree": 1}}, "PBEsol against r2SCAN": {"on_each_member's_sign": {"agree": 4, "disagree": 0}, "on_each_pair's_order": {"agree": 5, "disagree": 1}, "mean_difference": -1.15, "mean_absolute_difference_as_percent_of_the_mean_size": 4.7, "mean_absolute_difference_in_changes_between_members_as_percent_of_their_mean_size": 43.9}, "RPBE against r2SCAN": {"on_each_member's_sign": {"agree": 4, "disagree": 0}, "on_each_pair's_order": {"agree": 5, "disagree": 1}, "mean_difference": -4.1, "mean_absolute_difference_as_percent_of_the_mean_size": 16.9, "mean_absolute_difference_in_changes_between_members_as_percent_of_their_mean_size": 37.1}}}, {"quantity": "the strain at the peak, in per cent", "methods_and_checks": ["The ideal strength is the first peak of the true stress against the engineering strain, along a path that keeps the cell's periodicity and the symmetry that the load leaves. It is an upper bound for a crystal with no defects, and real ones usually fail far below it. Each functional followed its own path in VASP 6.6.1 (a patched build). Values of this sort haven't been checked against measurements."], "members": [{"member": "B2 CoAl", "note": "At the highest stress, r²SCAN has a state with moments of up to 0.51 μB that is 25.3 meV an atom lower. On the same structure its stress is about 25.2 GPa, against 27.0 without spin. That order isn't included.", "r2SCAN": 13.1, "PBEsol": 12.0, "RPBE": 12.0}, {"member": "B2 NiAl", "r2SCAN": 12.0, "PBEsol": 12.0, "RPBE": 12.0}, {"member": "B2 RuAl", "note": "In r²SCAN the path becomes unstable at about 7.0% strain and 20.4 GPa, which is 84% of its highest stress, by a soft phonon at q = (0, 0.5, 0.5). Beyond that the crystal would leave this path. It may fail there, or turn into a less symmetric form that carries more, which wasn't followed. At the highest stress, r²SCAN has a state with moments of up to 0.34 μB that is 3.6 meV an atom lower. On the same structure its stress is about 23.7 GPa, against 24.2 without spin.", "r2SCAN": 11.1, "PBEsol": 11.2, "RPBE": 11.1}, {"member": "B2 RuSi", "note": "In r²SCAN the path becomes unstable at about 5.0% strain and 16.9 GPa, which is 66% of its highest stress, by a soft phonon at Γ. Beyond that the crystal would leave this path. It may fail there, or turn into a less symmetric form that carries more, which wasn't followed. At the highest stress, r²SCAN has a state with moments of up to 0.18 μB that is 3.5 meV an atom lower. On the same structure its stress is about 24.3 GPa, against 25.5 without spin.", "r2SCAN": 12.0, "PBEsol": 12.0, "RPBE": 12.0}], "agreement": {"margin": 2.0, "all methods": {"on_each_member's_sign": {"agree": 4, "disagree": 0}, "on_each_pair's_order": {"agree": 0, "disagree": 0, "too_close_to_tell": 6}}, "PBEsol against r2SCAN": {"on_each_member's_sign": {"agree": 4, "disagree": 0}, "on_each_pair's_order": {"agree": 0, "disagree": 0, "too_close_to_tell": 6}, "mean_difference": -0.25, "mean_absolute_difference_as_percent_of_the_mean_size": 2.5, "mean_absolute_difference_in_changes_between_members_as_percent_of_their_mean_size": null}, "RPBE against r2SCAN": {"on_each_member's_sign": {"agree": 4, "disagree": 0}, "on_each_pair's_order": {"agree": 0, "disagree": 0, "too_close_to_tell": 6}, "mean_difference": -0.275, "mean_absolute_difference_as_percent_of_the_mean_size": 2.3, "mean_absolute_difference_in_changes_between_members_as_percent_of_their_mean_size": null}}}]}